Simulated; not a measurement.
{"material": "amorphous Si₈₈Mg₆Sr₆ oxide", "family": "silicate, aluminate and oxynitride glasses", "design": {"Al": 0, "Mg": 6, "Sr": 6, "La": 0, "Y": 0, "Sc": 0, "Ta": 0, "Ti": 0, "nitrogen": 0}, "nominal_atomic_percent": {"Si": 30.56, "Mg": 2.08, "Sr": 2.08, "O": 65.28}, "method": "One small cell of this glass, which a learned potential quenched from the melt. r²SCAN in the DFT code relaxed the atoms without spin, in a cell whose volume the potential had set, and HSE06 was run on the result. A gap lies between a cell's highest filled and lowest empty levels at Γ, so tail and defect states count. The formation energy is from the elements' crystals and O₂ and N₂ molecules, with no correction. The quench is many orders of magnitude faster than any real melt's, and the glass has no hydrogen or pores, so a deposited film may be denser or lighter. This composition may crystallise or unmix when it is really melted.", "check_against_measurements": "None of these values has been checked against measurements.", "atoms_in_the_cell": {"Mg": 1, "O": 53, "Si": 25, "Sr": 2}, "shows_crystalline_order": false, "formation_energy_ev_per_atom": -2.927, "r2scan_gap_ev": 4.647, "hse06_gap_ev": 5.75, "relaxation": {"converged": true, "steps": 8, "energy_change_ev": -0.094, "largest_force_left_ev_per_angstrom": 0.041}, "structure_from_the_learned_potential": {"cubic_cell_side_angstrom": 10.688, "positions_angstrom": {"Mg": [[2.804, 9.413, 10.021]], "O": [[0.562, 7.447, 0.578], [7.682, 8.943, 9.057], [2.756, 0.811, 2.579], [7.091, 5.627, 2.643], [5.305, 3.688, 9.319], [9.718, 10.389, 8.232], [0.98, 1.282, 8.36], [4.221, 8.465, 9.024], [4.559, 1.525, 6.278], [1.702, 9.713, 4.103], [2.848, 2.833, 4.528], [6.395, 0.632, 4.964], [2.872, 2.86, 0.834], [4.715, 4.033, 5.969], [3.468, 5.458, 0.369], [2.603, 10.124, 8.095], [9.242, 9.217, 0.498], [4.897, 9.535, 6.403], [7.132, 4.954, 10.685], [7.599, 4.789, 5.342], [6.293, 5.776, 7.267], [0.936, 4.739, 0.663], [0.703, 9.758, 6.605], [8.433, 8.719, 6.551], [3.226, 0.396, 0.073], [7.43, 1.13, 2.483], [8.414, 9.907, 4.1], [6.827, 10.266, 0.508], [1.916, 5.178, 5.236], [7.205, 2.239, 10.63], [0.826, 9.481, 9.669], [2.5, 2.951, 7.055], [3.737, 6.22, 6.899], [0.228, 1.011, 3.333], [9.144, 5.645, 7.166], [0.155, 3.756, 7.89], [0.308, 3.529, 3.945], [5.538, 6.214, 4.764], [0.289, 1.92, 5.929], [7.677, 3.813, 8.263], [5.103, 0.252, 8.273], [5.12, 1.516, 1.428], [7.942, 7.303, 4.401], [0.916, 9.854, 1.552], [2.441, 4.663, 2.728], [10.326, 8.236, 4.765], [7.214, 7.508, 0.586], [8.789, 1.863, 4.512], [9.278, 5.881, 1.259], [2.091, 7.756, 5.664], [1.103, 6.174, 7.512], [10.159, 5.807, 9.5], [7.296, 0.255, 7.222]], "Si": [[7.707, 4.915, 7.015], [10.492, 5.334, 8.01], [1.023, 8.892, 5.307], [1.391, 10.686, 2.876], [7.71, 0.707, 4.041], [2.19, 6.317, 6.327], [5.759, 0.327, 6.522], [4.176, 9.631, 7.892], [2.503, 4.471, 1.109], [3.502, 1.392, 1.282], [8.751, 8.574, 4.973], [7.086, 5.954, 4.254], [3.693, 2.796, 5.897], [7.707, 8.995, 10.681], [10.382, 2.084, 4.423], [8.3, 9.798, 7.777], [0.136, 9.006, 0.417], [0.725, 10.326, 8.14], [6.661, 1.125, 1.056], [6.837, 3.593, 9.72], [1.85, 4.058, 4.075], [5.056, 5.585, 6.176], [7.672, 5.997, 1.154], [10.624, 5.947, 0.349], [0.919, 2.483, 7.285]], "Sr": [[4.996, 6.214, 9.537], [3.691, 1.999, 9.016]]}}, "structure_relaxed_by_dft": {"cubic_cell_side_angstrom": 10.688, "positions_angstrom": {"Mg": [[2.834, 9.42, 10.019]], "O": [[0.611, 7.434, 0.53], [7.659, 8.948, 9.058], [2.728, 0.819, 2.56], [7.125, 5.643, 2.66], [5.31, 3.726, 9.372], [9.722, 10.374, 8.282], [0.983, 1.281, 8.327], [4.258, 8.484, 9.031], [4.523, 1.516, 6.316], [1.736, 9.709, 4.114], [2.85, 2.823, 4.498], [6.365, 0.685, 4.968], [2.917, 2.894, 0.849], [4.707, 4.018, 5.97], [3.443, 5.513, 0.366], [2.619, 10.114, 8.088], [9.256, 9.179, 0.479], [4.919, 9.538, 6.417], [7.17, 4.954, 0.03], [7.602, 4.793, 5.367], [6.261, 5.769, 7.276], [0.946, 4.728, 0.69], [0.691, 9.754, 6.602], [8.475, 8.714, 6.58], [3.197, 0.425, 0.041], [7.411, 1.114, 2.493], [8.386, 9.933, 4.157], [6.838, 10.264, 0.502], [1.862, 5.135, 5.228], [7.192, 2.244, 10.65], [0.863, 9.475, 9.671], [2.478, 2.962, 7.029], [3.707, 6.2, 6.861], [0.194, 0.951, 3.332], [9.125, 5.67, 7.186], [0.119, 3.736, 7.862], [0.32, 3.491, 3.86], [5.536, 6.193, 4.756], [0.286, 1.918, 5.882], [7.675, 3.832, 8.288], [5.13, 0.27, 8.283], [5.106, 1.49, 1.404], [7.923, 7.32, 4.438], [0.921, 9.809, 1.564], [2.473, 4.696, 2.735], [10.316, 8.263, 4.738], [7.215, 7.509, 0.594], [8.778, 1.884, 4.497], [9.312, 5.934, 1.272], [2.06, 7.724, 5.644], [1.092, 6.147, 7.512], [10.162, 5.765, 9.513], [7.312, 0.248, 7.201]], "Si": [[7.688, 4.929, 7.04], [10.477, 5.314, 8.009], [1.012, 8.891, 5.297], [1.391, 10.664, 2.876], [7.687, 0.725, 4.057], [2.16, 6.286, 6.305], [5.759, 0.332, 6.532], [4.206, 9.655, 7.904], [2.526, 4.494, 1.117], [3.488, 1.4, 1.261], [8.747, 8.592, 4.996], [7.092, 5.959, 4.273], [3.679, 2.78, 5.881], [7.714, 8.994, 10.674], [10.374, 2.072, 4.379], [8.303, 9.802, 7.785], [0.152, 8.991, 0.397], [0.737, 10.323, 8.144], [6.651, 1.116, 1.065], [6.836, 3.601, 9.753], [1.848, 4.038, 4.04], [5.041, 5.573, 6.168], [7.706, 6.007, 1.167], [10.649, 5.943, 0.353], [0.91, 2.474, 7.247]], "Sr": [[5.02, 6.248, 9.581], [3.702, 2.03, 8.991]]}}, "run_times": ["a learned potential's quench at 7 K/ps in LAMMPS, 4 melts to a run, 4 runs (398 to 400 atoms): 3,316 to 4,200 s each on 4 vCPUs (AMD EPYC).", "a learned potential's quench of 6 small cells in LAMMPS (80 atoms): 248 s on 4 vCPUs (AMD EPYC).", "r²SCAN relaxation, 6 runs (80 to 81 atoms): 29 to 106 s each on 16 vCPUs (AMD EPYC, Intel Xeon).", "r²SCAN single point, 6 runs (80 to 81 atoms): 6 to 16 s each on 16 vCPUs (AMD EPYC, Intel Xeon).", "HSE06 single point, 6 runs (80 to 81 atoms): 19 to 41 s each on 16 vCPUs (Intel Xeon)."]}